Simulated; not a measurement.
{"material": "P2₁/m HfSe₃(001) on Fm-3m PbSe(110)", "family": "junctions of semiconductors and insulators", "design": {"substrate": "PbSe", "film": "HfSe3", "fit": 1}, "method": "One abrupt interface between two stoichiometric slabs in vacuum, at 0 K, with the film strained to the substrate. Indices are on the axes of each space group's standard setting. Each crystal was relaxed beforehand in r²SCAN+rVV10 in VASP. The learned potential PET-MAD ranked its faces and endings, and with D3 chose the arrangement, and but for magnetic metals and some other magnets set the film's thinning and inner displacements and each slab's far face, which DFT holds as they are. r²SCAN+rVV10 in our DFT code (PAW, 480 eV, dipole correction) relaxed up to 6 Å on each side of the interface, and the same atoms of each slab alone, for up to three pairs of endings. The values are those of the pair with the highest work of separation less the cost of its two cuts, which is the potential's less what the bare slabs gain in DFT. Band edges are those of the unstrained bulk crystals in HSE06, plus any spin–orbit shift, lined up by the atoms' potentials in each slab's middle, and followed to the interface along any field there. The spin–orbit shifts of PbSe are HSE06's own, on that build. They're how far the whole zone's edges move, against the mean potential, when the coupling is turned on. The spin–orbit shifts of HfSe₃ are from r²SCAN in VASP.", "check_against_measurements": {"summary": "The valence offsets were compared with published measurements on 103 pairs, whatever face was measured, and the conduction offsets on 40, many of them derived from measured gaps. They were 0.91 and 0.93 eV off (root mean square). Half of the valence offsets were within 0.38 eV, but 19 missed by over 1 eV, and the worst by 3.9 eV. Sorted afterwards, those with a face that is said to be made neutral by a partly filled plane, or with a warning of a field, did no better than predicting no change, and those with a gap of over 6 eV were about 1.2 eV off. The work and the dipole are unchecked. About a fifth of the library was added after this comparison: most of its magnets, ordered alloys and semimetals, every crystal of over 24 atoms, and those with Pr, Nd or a noble gas.", "properties": {"valence offset": {"bar": "missed, with a mean error in a change of 0.92 eV, against a bar of 0.35 and 1.76 for predicting no change", "least_change_taken_as_resolved": "0.95 eV"}, "conduction offset": {"bar": "missed, with a mean error in a change of 0.70 eV, against a bar of 0.35 and 1.42 for predicting no change", "least_change_taken_as_resolved": "0.95 eV"}}}, "known_limit": "Our DFT code often warns that a k-mesh, which is shifted off Γ, lacks the crystal's symmetry. For 107 bulk crystals with that warning, the HSE06 gaps were within 0.1 eV of VASP's. Its effect on the slabs is untested.", "warnings": ["Nothing tests how far the two crystals would react in time, or whether this interface could be grown. Other faces, endings or oxygen contents can give very different values."], "caution": "Some of these results are doubtful; see the notes after them.", "substrate": {"formula": "PbSe", "space_group": "Fm-3m", "lattice_lengths_A": [6.145, 6.145, 6.145], "face": "(110)", "cells_in_the_ending": 1, "outer_planes_before_relaxing": "PbSe, PbSe at 2.2 Å", "on_the_relaxed_bare_face": "each element's outermost atom lies at a depth of 0.0 Å for Se and 0.1 Å for Pb", "hse06_gap_eV": 0.15, "r2scan_rvv10_gap_without_spin_orbit_coupling_eV": 0.57, "spin_orbit_coupling_included": true, "bare_ionisation_energy_eV": 4.66, "bare_electron_affinity_eV": 4.5}, "film": {"formula": "HfSe3", "space_group": "P2_1/m", "lattice_lengths_A": [5.377, 3.723, 9.495], "face": "(001)", "cells_in_the_ending": 1, "outer_planes_before_relaxing": "Se₂, Hf at 1.6 Å, Se at 2.6 Å", "on_the_relaxed_bare_face": "each element's outermost atom lies at a depth of 0.0 Å for Se and 1.6 Å for Hf", "note": "The lattice lengths are the unstrained crystal's, and the bare levels the strained film's.", "hse06_gap_eV": 0.81, "r2scan_rvv10_gap_without_spin_orbit_coupling_eV": 0.45, "spin_orbit_coupling_included": true, "bare_ionisation_energy_eV": 5.65, "bare_electron_affinity_eV": 4.84}, "fit": "4 cells of HfSe₃(001) on 3 of PbSe(110), with [010] along [1-1-2], in 80.1 Å² and 162 atoms; the film is strained by +1.1% and −1.0% in the plane and +0.4% along its normal", "values": {"valence_offset_eV": -1.02, "conduction_offset_eV": -0.37, "work_of_separation_J_per_m2": 0.31, "shortest_distance_across_A": 3.52, "interface_dipole_eV": -0.03, "alignment": "a broken gap (type III), with the lower conduction edge in HfSe₃ and the higher valence edge in PbSe"}, "standard_errors": {"valence_offset_eV": 0.2, "conduction_offset_eV": 0.2, "interface_dipole_eV": 0.2}, "definitions": {"valence_offset_eV": "The film's valence edge less the substrate's.", "conduction_offset_eV": "The film's conduction edge less the substrate's.", "work_of_separation_J_per_m2": "The energy to part the interface into two relaxed slabs, with the film still strained.", "shortest_distance_across_A": "The shortest distance between an atom of the substrate and one of the film.", "interface_dipole_eV": "How far joining raises the film's levels against the substrate's, from where a common vacuum level puts them.", "standard_errors": "Rough allowances for tied endings, a field in a slab, charge in r²SCAN's bands or a semimetal's gap on the k-mesh. They aren't statistical, and leave out the method's own error."}, "search": ["the learned potential PET-MAD, with D3's dispersion, relaxed 32 placings, and has a work of separation of 0.39 J/m² for this one", "PbSe ends, before relaxing and in one cell of its face, in PbSe, PbSe at 2.2 Å", "HfSe₃ ends, before relaxing and in one cell of its face, in Se₂, Hf at 1.6 Å, Se at 2.6 Å"], "other_endings": [], "bonding": "shortest distance across 3.52 Å (Se–Pb, the film's atom first); contacts within 1.17 times their covalent radii and 0.7 Å of both atoms' shortest: none", "structure": {"cell_A": [[4.345, 6.145, 0.0], [-8.69, 6.145, 0.0], [0.0, 0.0, 64.0]], "symbols": "Pb Se Pb Se Pb Se Pb Se Pb Se Pb Se Pb Se Pb Se Pb Se Pb Se Pb Se Pb Se Pb Se Pb Se Pb Se Pb Se Pb Se Pb Se Pb Se Pb Se Pb Se Pb Se Pb Se Pb Se Pb Se Pb Se Pb Se Pb Se Pb Se Pb Se Pb Se Pb Se Pb Se Se Se Hf Se Se Hf Se Se Se Se Hf Se Se Hf Se Se Se Se Hf Se Se Hf Se Se Se Se Hf Se Se Hf Se Se Se Se Hf Se Se Hf Se Se Se Se Hf Se Se Hf Se Se Se Se Hf Se Se Hf Se Se Se Se Hf Se Se Hf Se Se Se Se Hf Se Se Hf Se Se Se Se Hf Se Se Hf Se Se Se Se Hf Se Se Hf Se Se Se Se Hf Se Se Hf Se Se", "substrate_atoms": 66, "positions_from_the_learned_potential_A": [[-4.34, 6.34, 7.14], [-4.35, 9.13, 7.1], [-2.18, 9.23, 9.05], [-2.17, 6.14, 9.07], [-4.34, 6.17, 11.45], [-4.34, 9.18, 11.45], [-2.17, 9.22, 13.54], [-2.17, 6.14, 13.54], [-4.35, 6.14, 15.71], [-4.35, 9.22, 15.71], [-2.17, 9.22, 17.88], [-2.17, 6.14, 17.88], [-4.35, 6.14, 20.05], [-4.35, 9.22, 20.05], [-2.17, 9.22, 22.23], [-2.17, 6.14, 22.23], [-4.33, 6.07, 24.39], [-4.36, 9.26, 24.25], [-2.18, 9.16, 26.66], [-2.19, 6.11, 26.76], [-4.36, 5.89, 28.76], [-4.32, 9.27, 28.55], [0.0, 0.2, 7.14], [-0.0, 2.99, 7.1], [2.17, 3.08, 9.05], [-6.52, 6.14, 9.07], [0.0, 0.03, 11.45], [0.0, 3.04, 11.45], [2.17, 3.07, 13.54], [-6.52, 6.14, 13.54], [0.0, 0.0, 15.71], [0.0, 3.07, 15.71], [2.17, 3.07, 17.88], [-6.52, 6.14, 17.88], [0.0, 0.0, 20.05], [0.0, 3.07, 20.05], [2.17, 3.07, 22.23], [-6.52, 6.14, 22.23], [-4.37, 12.23, 24.39], [-0.0, 3.11, 24.26], [-6.52, 9.19, 26.69], [-6.49, 6.12, 26.72], [-4.36, 12.1, 28.64], [-0.01, 3.06, 28.61], [0.0, 6.34, 7.14], [-0.0, 9.13, 7.1], [-2.18, 3.08, 9.05], [2.17, 6.14, 9.07], [0.0, 6.17, 11.45], [0.0, 9.18, 11.45], [-2.17, 3.07, 13.54], [2.17, 6.14, 13.54], [0.0, 6.14, 15.71], [-4.35, 3.07, 15.71], [-2.17, 3.07, 17.88], [2.17, 6.14, 17.88], [0.0, 6.14, 20.05], [-4.35, 3.07, 20.05], [-2.17, 3.07, 22.23], [2.17, 6.14, 22.23], [-0.01, 6.08, 24.42], [-4.33, 3.11, 24.25], [-2.18, 3.03, 26.69], [2.15, 6.12, 26.63], [-0.0, 5.87, 28.86], [-0.03, 9.2, 28.56], [1.53, 6.48, 56.89], [-4.75, 10.9, 56.9], [-7.04, 5.62, 55.29], [-0.53, 1.01, 54.29], [-3.79, 10.23, 53.33], [2.73, 5.62, 52.34], [-8.31, 6.42, 50.72], [-1.44, 1.75, 50.71], [-3.87, 10.2, 47.44], [3.0, 5.53, 47.45], [-8.05, 6.33, 45.83], [-1.53, 1.72, 44.84], [-4.78, 10.93, 43.87], [1.74, 6.32, 42.88], [-0.61, 0.97, 41.26], [-6.78, 5.53, 41.25], [-4.86, 10.9, 37.99], [2.0, 6.23, 38.0], [-0.35, 0.88, 36.37], [-6.86, 5.49, 35.34], [2.92, 5.5, 34.43], [-3.64, 10.06, 33.38], [-1.62, 1.76, 31.74], [-7.87, 6.21, 31.86], [-2.81, 9.55, 56.89], [-0.4, 7.83, 56.9], [-2.7, 2.54, 55.29], [-4.88, 4.08, 54.29], [0.56, 7.16, 53.33], [-1.62, 8.69, 52.34], [-3.96, 3.34, 50.72], [-5.78, 4.82, 50.71], [0.48, 7.12, 47.44], [-1.35, 8.6, 47.45], [-3.7, 3.25, 45.83], [-5.87, 4.79, 44.84], [-0.44, 7.86, 43.87], [-2.61, 9.39, 42.88], [-4.96, 4.05, 41.26], [-2.43, 2.45, 41.25], [-0.52, 7.83, 37.99], [-2.34, 9.3, 38.0], [-4.7, 3.96, 36.37], [-2.51, 2.42, 35.36], [-1.43, 8.57, 34.42], [0.72, 7.02, 33.4], [-5.93, 4.84, 31.73], [-3.52, 3.15, 31.92], [-0.64, 3.41, 56.89], [-6.92, 7.83, 56.9], [-4.87, 8.69, 55.29], [1.64, 4.08, 54.29], [-5.96, 7.16, 53.33], [0.56, 2.54, 52.34], [-6.14, 9.49, 50.72], [0.74, 4.82, 50.71], [-6.04, 7.12, 47.44], [0.83, 2.45, 47.45], [-5.87, 9.4, 45.83], [0.64, 4.79, 44.84], [-6.96, 7.86, 43.87], [-0.44, 3.25, 42.88], [1.56, 4.05, 41.26], [-4.6, 8.6, 41.25], [-7.03, 7.83, 37.99], [-0.17, 3.16, 38.0], [1.82, 3.96, 36.37], [-4.69, 8.57, 35.39], [0.73, 2.41, 34.42], [-5.76, 7.07, 33.4], [0.76, 4.74, 31.88], [-5.76, 9.32, 31.87], [-4.99, 6.48, 56.89], [-2.57, 4.76, 56.9], [-0.53, 5.62, 55.29], [-2.7, 7.16, 54.29], [-1.62, 4.08, 53.33], [-3.79, 5.62, 52.34], [-1.79, 6.42, 50.72], [-3.61, 7.9, 50.71], [-1.69, 4.05, 47.44], [-3.52, 5.53, 47.45], [-1.53, 6.33, 45.83], [-3.7, 7.86, 44.84], [-2.61, 4.79, 43.87], [-4.78, 6.32, 42.88], [-2.79, 7.12, 41.26], [-0.26, 5.53, 41.25], [-2.69, 4.76, 37.99], [-4.51, 6.23, 38.0], [-2.52, 7.03, 36.37], [-0.35, 5.49, 35.38], [-3.61, 5.49, 34.42], [-1.41, 3.98, 33.39], [-3.63, 7.8, 31.86], [-1.44, 6.26, 31.83]], "relaxed_positions_A": [[-4.34, 6.34, 7.14], [-4.35, 9.13, 7.1], [-2.18, 9.23, 9.05], [-2.17, 6.14, 9.07], [-4.34, 6.17, 11.45], [-4.34, 9.18, 11.45], [-2.17, 9.22, 13.54], [-2.17, 6.14, 13.54], [-4.35, 6.14, 15.71], [-4.35, 9.22, 15.71], [-2.17, 9.22, 17.88], [-2.17, 6.14, 17.88], [-4.35, 6.14, 20.05], [-4.35, 9.22, 20.05], [-2.17, 9.22, 22.23], [-2.17, 6.14, 22.23], [-4.34, 6.06, 24.3], [-4.34, 9.26, 24.31], [-2.16, 9.15, 26.65], [-2.18, 6.11, 26.69], [-4.33, 5.9, 28.63], [-4.31, 9.26, 28.58], [0.0, 0.2, 7.14], [-0.0, 2.99, 7.1], [2.17, 3.08, 9.05], [-6.52, 6.14, 9.07], [0.0, 0.03, 11.45], [0.0, 3.04, 11.45], [2.17, 3.07, 13.54], [-6.52, 6.14, 13.54], [0.0, 0.0, 15.71], [0.0, 3.07, 15.71], [2.17, 3.07, 17.88], [-6.52, 6.14, 17.88], [0.0, 0.0, 20.05], [0.0, 3.07, 20.05], [2.17, 3.07, 22.23], [-6.52, 6.14, 22.23], [-4.35, 12.2, 24.3], [0.01, 3.11, 24.3], [-6.52, 9.15, 26.68], [-6.49, 6.12, 26.69], [-4.35, 12.09, 28.57], [0.01, 3.09, 28.65], [0.0, 6.34, 7.14], [-0.0, 9.13, 7.1], [-2.18, 3.08, 9.05], [2.17, 6.14, 9.07], [0.0, 6.17, 11.45], [0.0, 9.18, 11.45], [-2.17, 3.07, 13.54], [2.17, 6.14, 13.54], [0.0, 6.14, 15.71], [-4.35, 3.07, 15.71], [-2.17, 3.07, 17.88], [2.17, 6.14, 17.88], [0.0, 6.14, 20.05], [-4.35, 3.07, 20.05], [-2.17, 3.07, 22.23], [2.17, 6.14, 22.23], [0.0, 6.06, 24.3], [-4.33, 3.11, 24.3], [-2.15, 3.0, 26.68], [2.18, 6.11, 26.61], [0.03, 5.93, 28.58], [0.01, 9.22, 28.6], [1.49, 6.47, 57.0], [-4.78, 10.9, 57.0], [-7.08, 5.61, 55.4], [-0.57, 1.0, 54.4], [-3.83, 10.22, 53.43], [2.69, 5.61, 52.44], [-8.35, 6.41, 50.82], [-1.47, 1.74, 50.81], [-3.91, 10.19, 47.55], [2.96, 5.52, 47.56], [-8.08, 6.32, 45.93], [-1.57, 1.71, 44.94], [-4.82, 10.93, 43.97], [1.7, 6.31, 42.99], [-0.65, 0.97, 41.37], [-6.81, 5.52, 41.36], [-4.9, 10.89, 38.1], [1.97, 6.22, 38.1], [-0.39, 0.88, 36.48], [-6.9, 5.48, 35.48], [2.87, 5.49, 34.52], [-3.66, 10.08, 33.52], [-1.66, 1.78, 31.8], [-7.93, 6.2, 31.99], [-2.85, 9.54, 57.0], [-0.44, 7.82, 57.0], [-2.74, 2.54, 55.4], [-4.91, 4.08, 54.4], [0.52, 7.15, 53.43], [-1.65, 8.68, 52.44], [-4.0, 3.34, 50.82], [-5.82, 4.82, 50.81], [0.44, 7.12, 47.55], [-1.38, 8.59, 47.56], [-3.74, 3.25, 45.93], [-5.91, 4.78, 44.94], [-0.48, 7.85, 43.97], [-2.65, 9.39, 42.99], [-5.0, 4.04, 41.37], [-2.47, 2.45, 41.36], [-0.56, 7.82, 38.1], [-2.38, 9.3, 38.1], [-4.73, 3.95, 36.48], [-2.55, 2.41, 35.49], [-1.48, 8.56, 34.52], [0.7, 7.04, 33.53], [-5.99, 4.84, 31.81], [-3.59, 3.14, 32.04], [-0.68, 3.4, 57.0], [-6.96, 7.82, 57.0], [-4.91, 8.68, 55.4], [1.6, 4.08, 54.4], [-6.0, 7.15, 53.43], [0.52, 2.54, 52.44], [-6.18, 9.48, 50.82], [0.7, 4.82, 50.81], [-6.08, 7.12, 47.55], [0.79, 2.45, 47.56], [-5.91, 9.39, 45.93], [0.61, 4.78, 44.94], [-6.99, 7.85, 43.97], [-0.48, 3.24, 42.99], [1.52, 4.04, 41.37], [-4.64, 8.59, 41.36], [-7.07, 7.82, 38.1], [-0.21, 3.15, 38.1], [1.78, 3.95, 36.48], [-4.74, 8.56, 35.49], [0.7, 2.41, 34.52], [-5.81, 7.03, 33.52], [0.63, 4.81, 31.98], [-5.69, 9.21, 31.88], [-5.02, 6.47, 57.0], [-2.61, 4.75, 57.0], [-0.56, 5.61, 55.4], [-2.74, 7.15, 54.4], [-1.65, 4.08, 53.43], [-3.83, 5.61, 52.44], [-1.83, 6.41, 50.82], [-3.65, 7.89, 50.81], [-1.73, 4.04, 47.55], [-3.56, 5.52, 47.56], [-1.57, 6.32, 45.93], [-3.74, 7.85, 44.94], [-2.65, 4.78, 43.97], [-4.82, 6.31, 42.99], [-2.83, 7.11, 41.37], [-0.3, 5.52, 41.36], [-2.73, 4.75, 38.1], [-4.55, 6.22, 38.1], [-2.56, 7.02, 36.48], [-0.4, 5.49, 35.48], [-3.64, 5.49, 34.52], [-1.47, 3.94, 33.52], [-3.74, 7.87, 31.96], [-1.34, 6.14, 31.84]], "largest_force_eV_per_A": 0.049}, "notes_on_the_results": {"warnings": ["Spin–orbit coupling may close or invert PbSe's gap, so its edges may be out by a few tenths of an eV.", "In r²SCAN's narrower gaps the two crystals' bands overlap, so charge that passes between them may make the offsets too small.", "The comparison with measurements had no search of the whole zone, and took every spin–orbit shift from r²SCAN, so it doesn't test how the edges of PbSe are found here."]}, "run_times": ["structure search with the learned potential PET-MAD and D3 (162 atoms): 256 s on 16 vCPUs (AMD EPYC).", "r²SCAN+rVV10 potentials and edges of a bulk crystal in our DFT code, 2 runs (2 to 8 atoms): 4 to 6 s each on 16 vCPUs (AMD EPYC).", "HSE06 band edges of a bulk crystal in our DFT code, 2 runs (2 to 8 atoms): 6 to 15 s each on 16 vCPUs (AMD EPYC).", "r²SCAN+rVV10 relaxation of a slab in our DFT code, 3 runs (66 to 162 atoms): 131 to 1,476 s each on 16 vCPUs (Intel Xeon).", "r²SCAN+rVV10 single point of a slab in our DFT code, 3 runs (66 to 162 atoms): 171 to 775 s each on 16 vCPUs (Intel Xeon).", "HSE06 band edges of PbSe, at listed points and over the zone, in our DFT code (2 atoms): 9 s on 16 vCPUs (Intel Xeon).", "HSE06 band edges of PbSe over the zone, without and with spin–orbit coupling, each started from r²SCAN, in our DFT code (2 atoms): 41 s on 16 vCPUs (Intel Xeon).", "HSE06 band edges of HfSe₃, at listed points and over the zone, in our DFT code (8 atoms): 24 s on 16 vCPUs (AMD EPYC)."]}